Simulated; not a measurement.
{"formula": "Y4AgAl3", "space_group": "P4/mmm", "property": "Bader charges", "method": {"name": "r²SCAN, with Bader's analysis of the density", "program": "our DFT code", "known_error": "In our tests on over 100 crystals, our DFT code's and VASP's mean charges of an element differed by 0.01 e in the median, and by about 0.3 e at most, in perchlorates, where our DFT code's match a calculation with all the electrons."}, "notes": ["Sites are numbered by element in the order of the structure's list, and are given only where an element's atoms differ by 0.05 e or more.", "A Bader charge is not an oxidation state: in a salt it's usually smaller, and in an alloy it also counts how the atoms share the space.", "Our own script averages the atoms' charges, and gives any maximum of the density on a bond between two like atoms of a non-metal or metalloid to those atoms.", "Electrons between the atoms, as in an electride, count as an atom's unless the density has a maximum there."], "structure": {"cell": {"a": 3.586, "c": 14.666}, "sites": [["Y", "2g", 0, 0, 0.1267], ["Y", "2g", 0, 0, 0.376], ["Ag", "1c", 0.5, 0.5, 0], ["Al", "1d", 0.5, 0.5, 0.5], ["Al", "2h", 0.5, 0.5, 0.2507]], "relaxed_in": "r²SCAN", "starting_structure": "a guess, made by putting other elements into a known structure and scaling its cell"}, "values": {"mean_charges_e": {"Y": 1.41, "Ag": -1.45, "Al": -1.4}, "charges_of_unlike_sites_e": {"Y1": 1.47, "Y2": 1.35, "Al1": -1.36, "Al2": -1.42}, "mean_basin_volumes_Å3": {"Y": 17.6, "Ag": 29.5, "Al": 29.5}}, "ground_state": {"method": "r²SCAN", "program": "our DFT code", "energy_above_hull_meV_per_atom": 32, "magnetic_order": "none"}, "run_times": {"this_property": ["Our DFT code, r²SCAN single point with Bader charges (8 atoms, 484 k-points): 15 s on 4 vCPUs (AMD EPYC)."]}}